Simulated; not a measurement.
{"series": "Adsorption of fluorinating gases on hydroxylated monoclinic HfO₂(-111), with 2.3 terminal OH and 2.3 bridging OH per nm²", "what_changes": "the gas", "about": "These values are gathered from the members' own records, and the series may have further members that aren't given here. A pair of members is compared in the methods that have both. The methods disagree on it if two put it in opposite orders, each by more than any stated margin, and it's otherwise too close to tell if one is within that margin. Signs are counted likewise. A percentage is null where the mean size is within the margin. Agreement between methods doesn't show that they're right.", "quantities": [{"quantity": "adsorption energy, in eV", "methods_and_checks": ["Plane-wave PAW DFT, with one adsorbate in a periodic slab's cell. A learned potential proposed the poses, r²SCAN+rVV10 relaxed the best, and the other functionals took its lowest structure, which they relaxed again on metals and left as it was elsewhere, so another form may be lower in them. Each value is for the lowest structure found in which the adsorbate stays whole, counted from the clean slab and the free adsorbate, and is negative for binding. A member that reacted in every start, or in effect in its lowest structure, is missing. Reactions weren't searched for and no barrier was calculated, so a member with no remark on a lower product may be only metastable too. Members can also differ in their cell, as each one's coverage shows, and unlike surfaces in their slab's thickness and in how fully they're ended."], "members": [{"member": "HF", "note": "0.8 per nm²; F bonded to the surface's Hf at 2.30 Å, hydrogen-bonded; the search also met a lower product of a reaction, at -1.87 eV in r²SCAN+rVV10; its class is unchecked against measurements", "r²SCAN+rVV10": -0.77, "rev-vdW-DF2": -0.61, "RPBE-D3": -0.44, "HSE06-D3": -0.64, "ωB97M-V": -0.69}, {"member": "F2", "note": "0.8 per nm²; no bond to the surface; the search also met a lower product of a reaction, at -4.74 eV in r²SCAN+rVV10; its class is unchecked against measurements", "r²SCAN+rVV10": -0.25, "rev-vdW-DF2": -0.25, "RPBE-D3": -0.15, "HSE06-D3": 0.01, "ωB97M-V": 0.02}, {"member": "NF3", "note": "0.8 per nm²; N bonded to the surface's Hf at 2.71 Å, hydrogen-bonded; the search also met a lower product of a reaction, at -4.36 eV in r²SCAN+rVV10; its class is unchecked against measurements", "r²SCAN+rVV10": -0.5, "rev-vdW-DF2": -0.32, "RPBE-D3": -0.17, "HSE06-D3": -0.37, "ωB97M-V": -0.49}, {"member": "SF4", "note": "0.8 per nm²; F bonded to the surface's Hf at 2.09 Å, with 1 S–F bond much stretched; the search also met a lower product of a reaction, at -1.66 eV in r²SCAN+rVV10; its class is unchecked against measurements; its own record has a doubt", "r²SCAN+rVV10": -1.27, "rev-vdW-DF2": -1.06, "RPBE-D3": -0.88, "HSE06-D3": -1.09, "ωB97M-V": -1.16}, {"member": "SF6", "note": "0.8 per nm²; F bonded to the surface's Hf at 2.59 Å; its class is unchecked against measurements", "r²SCAN+rVV10": -0.45, "rev-vdW-DF2": -0.29, "RPBE-D3": -0.23, "HSE06-D3": -0.4, "ωB97M-V": -0.44}, {"member": "ClF3", "note": "0.8 per nm²; F bonded to the surface's Hf at 2.09 Å, with 1 Cl–F bond much stretched; the search also met a lower product of a reaction, at -3.25 eV in r²SCAN+rVV10; its class is unchecked against measurements; its own record has a doubt", "r²SCAN+rVV10": -2.11, "rev-vdW-DF2": -1.88, "RPBE-D3": -1.45, "HSE06-D3": -1.71, "ωB97M-V": -1.64}, {"member": "XeF2", "note": "0.8 per nm²; F bonded to the surface's Hf at 2.26 Å; the search also met a lower product of a reaction, at -3.61 eV in r²SCAN+rVV10; its class is unchecked against measurements", "r²SCAN+rVV10": -1.05, "rev-vdW-DF2": -0.85, "RPBE-D3": -0.72, "HSE06-D3": -1.0, "ωB97M-V": -1.11}], "agreement": {"margin": 0.05, "all methods": {"on_each_member's_sign": {"agree": 6, "disagree": 0, "too_close_to_tell": 1}, "on_each_pair's_order": {"agree": 17, "disagree": 0, "too_close_to_tell": 4}}, "rev-vdW-DF2 against r²SCAN+rVV10": {"on_each_member's_sign": {"agree": 7, "disagree": 0}, "on_each_pair's_order": {"agree": 19, "disagree": 0, "too_close_to_tell": 2}, "mean_difference": 0.163, "mean_absolute_difference_as_percent_of_the_mean_size": 17.8, "mean_absolute_difference_in_changes_between_members_as_percent_of_their_mean_size": 10.7}, "RPBE-D3 against r²SCAN+rVV10": {"on_each_member's_sign": {"agree": 7, "disagree": 0}, "on_each_pair's_order": {"agree": 19, "disagree": 0, "too_close_to_tell": 2}, "mean_difference": 0.337, "mean_absolute_difference_as_percent_of_the_mean_size": 36.9, "mean_absolute_difference_in_changes_between_members_as_percent_of_their_mean_size": 26.0}, "HSE06-D3 against r²SCAN+rVV10": {"on_each_member's_sign": {"agree": 6, "disagree": 0, "too_close_to_tell": 1}, "on_each_pair's_order": {"agree": 20, "disagree": 0, "too_close_to_tell": 1}, "mean_difference": 0.171, "mean_absolute_difference_as_percent_of_the_mean_size": 18.7, "mean_absolute_difference_in_changes_between_members_as_percent_of_their_mean_size": 19.6}, "ωB97M-V against r²SCAN+rVV10": {"on_each_member's_sign": {"agree": 6, "disagree": 0, "too_close_to_tell": 1}, "on_each_pair's_order": {"agree": 19, "disagree": 0, "too_close_to_tell": 2}, "mean_difference": 0.127, "mean_absolute_difference_as_percent_of_the_mean_size": 15.8, "mean_absolute_difference_in_changes_between_members_as_percent_of_their_mean_size": 28.4}}}]}